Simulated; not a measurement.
{"series": "Mo clusters on bare monoclinic HfO₂(-111)", "what_changes": "the number of atoms", "about": "These values are gathered from the members' own records, and the series may have further members that aren't given here. A pair of members is compared in the methods that have both. The methods disagree on it if two put it in opposite orders, each by more than any stated margin, and it's otherwise too close to tell if one is within that margin. Signs are counted likewise. A percentage is null where the mean size is within the margin. Agreement between methods doesn't show that they're right.", "quantities": [{"quantity": "binding of the last atom, against a lone adatom, in eV", "methods_and_checks": ["Slab DFT in our DFT code, on the lowest flat and heaped clusters that a search with learned potentials and DFT found. Each semilocal method relaxed those, and any hybrid's or VASP's values are single points. A positive binding is a gain. One that breaks or much stretches a bond of the slab counts as reacted, and is used only where no other was found, or where most clusters react. A cluster is heaped if an atom sits on top of others, or stands over 1.2 Å above one and clearly further from the slab, so an upright one counts. Any other is called flat, and can be tilted, puckered or even three-dimensional. Either may be a saddle. This method missed our own marks against measurements. In r²SCAN+rVV10, dimers' binding on metals had a median error of 47% (0.09 eV; always guessing the measured median gives 34%), too strong in 6 of 14, with the right sign in 10 of 11 changes over 0.1 eV. Lone atoms' binding, nearly all on metals, had a median error of 26% (0.53 eV; always guessing the measured median gives 15%), too strong in 21 of 26, with the right sign in 48 of 62 changes over 0.1 eV. Whether the flat cluster of six is the lower gave the observed wetting in 50 of 59 pairs, and wrongly said 'wets' in 9 and 'does not wet' in 0, while guessing that metals alone are wetted gets 50. No nitride, silica or passivated face was among these. The search can miss a form's lowest cluster, and the slab, its mesh or a sheet's cell can be too small. A search of twice the effort from another seed, on 25 random pairs whose surface mostly stays intact, ended over 0.1 eV lower for 8 of 129 structures and as much higher for 1 (by at most 1.2 eV, or 11% of that one's binding against free atoms). It found 6 forms that the first hadn't, and missed 3. With a denser mesh (and a metal one layer thicker) or a wider sheet, the binding per atom of 12 clusters of four against free atoms moved by at most 0.09 eV (2%). Heaped less flat moved by at most 0.11 eV (10% of its mean size), but for one case whose new search missed the lowest heap, by 2.0 eV."], "members": [{"member": "2 atoms", "note": "Its own record lists doubts.", "r²SCAN+rVV10": 2.98, "PBEsol": 4.64, "rev-vdW-DF2": 4.25, "HSE06+D3(BJ)": 2.65}, {"member": "3 atoms", "note": "Its flat form's atoms differ in height by 1.0 Å, so that form isn't a level layer. Its own record lists doubts.", "r²SCAN+rVV10": 2.76, "PBEsol": 3.65, "rev-vdW-DF2": 3.3}, {"member": "4 atoms", "note": "Its own record lists doubts.", "r²SCAN+rVV10": 3.16, "PBEsol": 4.07, "rev-vdW-DF2": 3.73}, {"member": "5 atoms", "note": "Its own record lists doubts.", "r²SCAN+rVV10": 2.93, "PBEsol": 3.8, "rev-vdW-DF2": 3.51}, {"member": "6 atoms", "note": "Its own record lists doubts.", "r²SCAN+rVV10": 3.3, "PBEsol": 4.42, "rev-vdW-DF2": 4.16}], "agreement": {"margin": 0.05, "all methods": {"on_each_member's_sign": {"agree": 5, "disagree": 0}, "on_each_pair's_order": {"agree": 7, "disagree": 2, "too_close_to_tell": 1}}, "PBEsol against r²SCAN+rVV10": {"on_each_member's_sign": {"agree": 5, "disagree": 0}, "on_each_pair's_order": {"agree": 7, "disagree": 2, "too_close_to_tell": 1}, "mean_difference": 1.09, "mean_absolute_difference_as_percent_of_the_mean_size": 36.0, "mean_absolute_difference_in_changes_between_members_as_percent_of_their_mean_size": 138.2}, "rev-vdW-DF2 against r²SCAN+rVV10": {"on_each_member's_sign": {"agree": 5, "disagree": 0}, "on_each_pair's_order": {"agree": 7, "disagree": 2, "too_close_to_tell": 1}, "mean_difference": 0.764, "mean_absolute_difference_as_percent_of_the_mean_size": 25.2, "mean_absolute_difference_in_changes_between_members_as_percent_of_their_mean_size": 133.6}}}, {"quantity": "energy per atom over the bulk metal, in eV", "methods_and_checks": ["Slab DFT in our DFT code, on the lowest flat and heaped clusters that a search with learned potentials and DFT found. Each semilocal method relaxed those, and any hybrid's or VASP's values are single points. A positive binding is a gain. One that breaks or much stretches a bond of the slab counts as reacted, and is used only where no other was found, or where most clusters react. A cluster is heaped if an atom sits on top of others, or stands over 1.2 Å above one and clearly further from the slab, so an upright one counts. Any other is called flat, and can be tilted, puckered or even three-dimensional. Either may be a saddle. This method missed our own marks against measurements. In r²SCAN+rVV10, dimers' binding on metals had a median error of 47% (0.09 eV; always guessing the measured median gives 34%), too strong in 6 of 14, with the right sign in 10 of 11 changes over 0.1 eV. Lone atoms' binding, nearly all on metals, had a median error of 26% (0.53 eV; always guessing the measured median gives 15%), too strong in 21 of 26, with the right sign in 48 of 62 changes over 0.1 eV. Whether the flat cluster of six is the lower gave the observed wetting in 50 of 59 pairs, and wrongly said 'wets' in 9 and 'does not wet' in 0, while guessing that metals alone are wetted gets 50. No nitride, silica or passivated face was among these. The search can miss a form's lowest cluster, and the slab, its mesh or a sheet's cell can be too small. A search of twice the effort from another seed, on 25 random pairs whose surface mostly stays intact, ended over 0.1 eV lower for 8 of 129 structures and as much higher for 1 (by at most 1.2 eV, or 11% of that one's binding against free atoms). It found 6 forms that the first hadn't, and missed 3. With a denser mesh (and a metal one layer thicker) or a wider sheet, the binding per atom of 12 clusters of four against free atoms moved by at most 0.09 eV (2%). Heaped less flat moved by at most 0.11 eV (10% of its mean size), but for one case whose new search missed the lowest heap, by 2.0 eV."], "members": [{"member": "2 atoms", "note": "Its own record lists doubts.", "r²SCAN+rVV10": 3.32, "PBEsol": 3.37, "rev-vdW-DF2": 3.21}, {"member": "3 atoms", "note": "Its flat form's atoms differ in height by 1.0 Å, so that form isn't a level layer. Its own record lists doubts.", "r²SCAN+rVV10": 2.89, "PBEsol": 2.93, "rev-vdW-DF2": 2.82}, {"member": "4 atoms", "note": "Its own record lists doubts.", "r²SCAN+rVV10": 2.58, "PBEsol": 2.6, "rev-vdW-DF2": 2.51}, {"member": "5 atoms", "note": "Its own record lists doubts.", "r²SCAN+rVV10": 2.44, "PBEsol": 2.46, "rev-vdW-DF2": 2.37}, {"member": "6 atoms", "note": "Its own record lists doubts.", "r²SCAN+rVV10": 2.29, "PBEsol": 2.26, "rev-vdW-DF2": 2.17}], "agreement": {"margin": 0.04, "all methods": {"on_each_member's_sign": {"agree": 5, "disagree": 0}, "on_each_pair's_order": {"agree": 10, "disagree": 0}}, "PBEsol against r²SCAN+rVV10": {"on_each_member's_sign": {"agree": 5, "disagree": 0}, "on_each_pair's_order": {"agree": 10, "disagree": 0}, "mean_difference": 0.02, "mean_absolute_difference_as_percent_of_the_mean_size": 1.2, "mean_absolute_difference_in_changes_between_members_as_percent_of_their_mean_size": 7.2}, "rev-vdW-DF2 against r²SCAN+rVV10": {"on_each_member's_sign": {"agree": 5, "disagree": 0}, "on_each_pair's_order": {"agree": 10, "disagree": 0}, "mean_difference": -0.088, "mean_absolute_difference_as_percent_of_the_mean_size": 3.3, "mean_absolute_difference_in_changes_between_members_as_percent_of_their_mean_size": 5.6}}}, {"quantity": "heaped less flat, for the whole cluster (positive if flat is lower), in eV", "methods_and_checks": ["Slab DFT in our DFT code, on the lowest flat and heaped clusters that a search with learned potentials and DFT found. Each semilocal method relaxed those, and any hybrid's or VASP's values are single points. A positive binding is a gain. One that breaks or much stretches a bond of the slab counts as reacted, and is used only where no other was found, or where most clusters react. A cluster is heaped if an atom sits on top of others, or stands over 1.2 Å above one and clearly further from the slab, so an upright one counts. Any other is called flat, and can be tilted, puckered or even three-dimensional. Either may be a saddle. This method missed our own marks against measurements. In r²SCAN+rVV10, dimers' binding on metals had a median error of 47% (0.09 eV; always guessing the measured median gives 34%), too strong in 6 of 14, with the right sign in 10 of 11 changes over 0.1 eV. Lone atoms' binding, nearly all on metals, had a median error of 26% (0.53 eV; always guessing the measured median gives 15%), too strong in 21 of 26, with the right sign in 48 of 62 changes over 0.1 eV. Whether the flat cluster of six is the lower gave the observed wetting in 50 of 59 pairs, and wrongly said 'wets' in 9 and 'does not wet' in 0, while guessing that metals alone are wetted gets 50. No nitride, silica or passivated face was among these. The search can miss a form's lowest cluster, and the slab, its mesh or a sheet's cell can be too small. A search of twice the effort from another seed, on 25 random pairs whose surface mostly stays intact, ended over 0.1 eV lower for 8 of 129 structures and as much higher for 1 (by at most 1.2 eV, or 11% of that one's binding against free atoms). It found 6 forms that the first hadn't, and missed 3. With a denser mesh (and a metal one layer thicker) or a wider sheet, the binding per atom of 12 clusters of four against free atoms moved by at most 0.09 eV (2%). Heaped less flat moved by at most 0.11 eV (10% of its mean size), but for one case whose new search missed the lowest heap, by 2.0 eV."], "members": [{"member": "4 atoms", "note": "Its own record lists doubts.", "r²SCAN+rVV10": -0.03, "PBEsol": 0.09, "rev-vdW-DF2": -0.01, "HSE06+D3(BJ)": 0.11}, {"member": "5 atoms", "note": "Its own record lists doubts.", "r²SCAN+rVV10": -0.8, "PBEsol": -0.93, "rev-vdW-DF2": -0.79}, {"member": "6 atoms", "note": "Its own record lists doubts.", "r²SCAN+rVV10": -1.33, "PBEsol": -1.66, "rev-vdW-DF2": -1.4, "HSE06+D3(BJ)": -0.91}], "agreement": {"margin": 0.05, "all methods": {"on_each_member's_sign": {"agree": 2, "disagree": 0, "too_close_to_tell": 1}, "on_each_pair's_order": {"agree": 3, "disagree": 0}}, "PBEsol against r²SCAN+rVV10": {"on_each_member's_sign": {"agree": 2, "disagree": 0, "too_close_to_tell": 1}, "on_each_pair's_order": {"agree": 3, "disagree": 0}, "mean_difference": -0.113, "mean_absolute_difference_as_percent_of_the_mean_size": 26.9, "mean_absolute_difference_in_changes_between_members_as_percent_of_their_mean_size": 34.6}, "rev-vdW-DF2 against r²SCAN+rVV10": {"on_each_member's_sign": {"agree": 2, "disagree": 0, "too_close_to_tell": 1}, "on_each_pair's_order": {"agree": 3, "disagree": 0}, "mean_difference": -0.0133, "mean_absolute_difference_as_percent_of_the_mean_size": 4.6, "mean_absolute_difference_in_changes_between_members_as_percent_of_their_mean_size": 6.9}, "HSE06+D3(BJ) against r²SCAN+rVV10": {"on_each_member's_sign": {"agree": 1, "disagree": 0, "too_close_to_tell": 1}, "on_each_pair's_order": {"agree": 1, "disagree": 0}, "mean_difference": 0.28, "mean_absolute_difference_as_percent_of_the_mean_size": 41.2, "mean_absolute_difference_in_changes_between_members_as_percent_of_their_mean_size": 21.5}}}]}